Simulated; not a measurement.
{"formula": "Ba2SiAs2", "space_group": "P2_1/c", "property": "band gap", "method": {"name": "HSE06, without phonons or spin–orbit coupling, but for the values that name the coupling", "program": "dft"}, "notes": ["HSE06's band edges were sought on its k-mesh, at points where the ground state's bands lie at or near their edges, and where its own levels pointed to a narrower gap. So a place that symmetry doesn't fix is usually taken from those bands, and is only rough.", "Coordinates of k are in the reciprocal axes of the conventional cell."], "values": {"band_gap_eV": 0.79, "gap_type": "indirect", "valence_top_at": "Γ", "conduction_bottom_at": "near k = (0.19, 0, −0.36)", "least_direct_gap_eV": 1.14, "least_direct_gap_at": "Γ", "band_gap_with_spin_orbit_eV": 0.79}, "structure": {"cell": {"a": 8.71, "b": 9.662, "c": 7.59, "beta": 106.39}, "sites": [["Ba", "4e", 0.0046, 0.1458, 0.2621], ["Ba", "4e", 0.4864, 0.6636, 0.104], ["Si", "4e", 0.3651, 0.0132, 0.965], ["As", "4e", 0.2408, 0.5936, 0.6614], ["As", "4e", 0.2454, 0.0969, 0.6733]], "relaxed_in": "r²SCAN+rVV10", "starting_structure": "a guess, made by putting other elements into another crystal's structure, and relaxing or resizing it with learned potentials"}, "ground_state": {"method": "r²SCAN+rVV10", "program": "dft", "energy_above_hull_meV_per_atom": 0, "band_gap_eV": 0.55, "magnetic_order": "none"}, "notes_on_the_results": {"notes": ["Spin–orbit coupling doesn't change the gap in r²SCAN on this structure, and so is taken not to change HSE06's."], "on_the_method": {"known_error": "In our tests on 27 semiconductors to which it gave under 1 eV, HSE06 missed the measured gap by 0.2 eV on average."}}, "run_times": {"this_property": ["HSE06 single point with band energies (20 atoms, 24 k-points, bands at 5 k-points): 52 s on 32 vCPUs (AMD EPYC).", "r²SCAN single point (20 atoms, 20 k-points): 23 s on 4 vCPUs (AMD EPYC).", "r²SCAN single point (20 atoms, 72 k-points): 16 s on 16 vCPUs (AMD EPYC).", "r²SCAN single point with band energies, 2 runs (20 atoms, 40 k-points): 19 s (bands at 27 k-points) and 28 s (bands at 99 k-points) on 16 vCPUs (AMD EPYC).", "r²SCAN+SOC single point with band energies (20 atoms, 24 k-points, with a search for the band edges over many further k-points): 45 s on 16 vCPUs (AMD EPYC).", "Together these used 58 vCPU-minutes.", "Of these, the runs added for a study of the band edges with spin–orbit coupling (methods run: r²SCAN, r²SCAN+SOC) used 30 vCPU-minutes.", "A calculation may also rest on runs that weren't added for it."]}}